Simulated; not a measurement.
{"formula": "KPdCmO3", "space_group": "C2/m", "property": "magnetic ordering temperature, exchange couplings and magnons", "method": {"name": "r²SCAN fit to collinear orders' energies, with a classical Monte Carlo", "program": "The DFT code and UppASD 6.0.2", "known_error": "Our tests had too few crystals with such spins to give its error."}, "notes": ["These values belong to the calculated collinear order, which may well not be the real one, and another order would have others.", "The couplings are from the energies of collinear orders, with the relaxed crystal held. 16 runs were made, in cells of up to 24 atoms. The k-meshes have 54 to 120 points.", "The Curie–Weiss temperature is much rougher than an ordering temperature, and can have the wrong sign where couplings compete.", "With the same couplings, quantum spins S would have mean-field and Curie–Weiss temperatures (S + 1)/S times as large as these classical ones.", "The remaining notes are on the crystal's structure and ground state.", "Nearly all the compounds of Cm from which the hull is built are copies of like elements' compounds, so a missing competing phase is likelier than usual.", "With spin–orbit coupling a gap in r²SCAN is usually too narrow, so it needn't be nearer the real one than the gap without.", "r²SCAN can choose the wrong magnetic order, or give one to a crystal that really has none."], "caution": "Some of these results are doubtful; see the notes after them.", "values": {"neel_temperature_K": null}, "structure": {"cell": {"a": 13.19, "b": 3.94, "c": 7.379, "beta": 104.9}, "sites": [["K", "4i", 0.1433, 0, 0.0648], ["Pd", "4i", 0.4932, 0, 0.7263], ["Cm", "4i", 0.1498, 0, 0.5793], ["O", "4i", 0.0066, 0, 0.3073], ["O", "4i", 0.3312, 0, 0.6351], ["O", "4i", 0.3477, 0, 0.2228]], "relaxed_in": "r²SCAN", "starting_structure": "a guess, made by putting other elements into another crystal's structure, with its cell estimated from like compounds, by learned potentials and a fit to DFT's volumes"}, "ground_state": {"method": "r²SCAN", "program": "dft", "energy_above_hull_meV_per_atom": 0, "magnetic_order": "antiferromagnetic"}, "notes_on_the_results": {"notes": ["Because of the f moments of Cm, none of the figures below is given as a value.", "They are fitted to E = −Σ J e·e over pairs of unit vectors, so a positive J favours parallel spins. There are 7 couplings, out to 7.4 Å, which take in those of longer bonds. Of the couplings, 1 is too small to tell from none, and taken as none. The fit has no separate term for one bond within that reach, at 6.70 Å, so its coupling is either missing or taken in by others. The fit misses the energies by 0.03 meV per spin, where those energies span 12 meV per spin. The spins are Cm 7.0 μB, by the orders' net moments. Spin–orbit coupling is left out, and the functional describes the f moments of Cm badly, so what follows may be far from the truth.", "The chief couplings in meV, each with the first atom's number of such neighbours and how their spins lie: Cm–Cm −5.09 (2 at 3.72 Å, opposed), −1.89 (1 at 3.82 Å, opposed), −2.37 (2 at 3.94 Å, parallel), −0.13 (2 at 5.49 Å, opposed), −0.05 (4 at 6.88 Å, parallel), −0.03 (2 at 7.38 Å, parallel).", "All of one atom's couplings add up to: Cm +7.30 meV. In such a sum each counts as positive where it favours this order. In the model, parallel spins lie 12 meV per spin above this order, with the structure held.", "Cooled in UppASD, the model ends in a spiral or canted state, 0.95 meV per spin below this order. That gain is 20.7% of the cooled state's energy. In that state the Cm–Cm pairs at 3.72 Å that are opposed in this order have a mean cosine of −0.55, and the Cm–Cm pairs at 3.94 Å that are parallel in this order have a mean cosine of −0.38.", "In a classical Monte Carlo (UppASD) the cooled state orders at 10.0 K, against 36 K in mean field. That state isn't the collinear order that was calculated. In one direction its order has next to no stiffness, since its layers or chains are hardly coupled or since couplings cancel, and a lone layer or chain of such spins never quite orders. So the Monte Carlo's figure is only an estimate: the temperature at which the order spreads across the finite sample that was simulated, or across one of its layers. Whether and where the real crystal orders would depend on its anisotropy and on quantum fluctuations, which are left out. The Curie–Weiss temperature is −67 K for these classical spins.", "The remaining notes are on the crystal's structure and ground state.", "At its size, the gap in r²SCAN is typically 20 to 40% too narrow, by our tests, and can be under half the real one."]}, "run_times": {"this_property": ["r²SCAN single point, 2 runs (12 atoms, 120 k-points, spin-polarised): 1.7 to 2.4 min each on 4 vCPUs (Intel Xeon).", "r²SCAN single point, 14 runs (24 atoms, spin-polarised): from 31 s (54 k-points) to 1.8 min (64 k-points) on 16 vCPUs, summing to 11 min.", "UppASD, classical Heisenberg Monte Carlo temperature scan with the model's ground state (2 spins and 13 couplings per cell, supercells of some thousands of spins): 30 s on 16 vCPUs (AMD EPYC).", "Together these used 3.4 vCPU-hours."]}}